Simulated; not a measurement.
{"formula": "Fr3MgH5", "space_group": "I4/mcm", "property": "orbital make-up of the electronic states", "method": {"name": "r²SCAN+rVV10, with Löwdin's projections of the states", "program": "our DFT code", "known_error": "In our tests on 61 crystals, our DFT code and VASP agreed within 0.05 eV on a centre and 1 point on a share nine times in ten, but another choice of orbitals often changes a share by 10 to 60% of itself, and typically moves a centre by 0.1 eV, or by 0.3 for an early metal's d and 0.7 for a metal's p."}, "notes": ["Our DFT code projects the states on free atoms' orbitals, made orthogonal by Löwdin's method, and our own script averages over energy, so counts and shares are approximate.", "A shell's centre is the mean energy of the middle 80% of its filled states, over all its element's atoms, and its marks are the means around their 10% and 90% points. Its count includes its share of the bonds, so a formally empty shell has one too.", "Energies are from the valence-band top, and states are counted down to −12 eV. A shell may have gaps between its marks, so its centre is a mean and needn't be a level. Weight in a distant band can pull a mark far out, and the centre too.", "The shares of the highest filled and the lowest empty state are means over any states that are degenerate with them. Those within 0.3 eV can differ, since a flatter band nearby can outweigh that state.", "The values leave out spin–orbit coupling.", "The remaining notes are on the crystal's structure and ground state.", "Nearly all the compounds of Fr from which the hull is built are copies of like elements' compounds, so a missing competing phase is likelier than usual.", "The gap in r²SCAN+rVV10 is typically 20 to 30% too narrow, by our tests."], "caution": "Some of these results are doubtful; see the notes after them.", "structure": {"cell": {"a": 8.373, "c": 12.809}, "sites": [["Fr", "4a", 0, 0, 0.25], ["Fr", "8h", 0.1796, 0.6796, 0], ["Mg", "4b", 0, 0.5, 0.25], ["H", "4c", 0, 0, 0], ["H", "16l", 0.1259, 0.6259, 0.3357]], "relaxed_in": "r²SCAN+rVV10", "starting_structure": "a guess, made by putting other elements into another crystal's structure, with its cell estimated from like compounds, by learned potentials and a fit to DFT's volumes"}, "values": {"filled_shells": {"H 1s": {"electrons_per_atom": 1.6, "centre_eV": -1.94, "lower_mark_eV": -3.9, "upper_mark_eV": -0.8}}, "shares_within_0.3_eV_of_the_valence_band_top_percent": {"H 1s": 85, "the rest": 15}, "shares_within_0.3_eV_of_the_conduction_band_bottom_percent": {"H 1s": 3, "the rest": 97}, "shares_of_the_highest_filled_state_percent": {"H 1s": 90, "the rest": 10}, "shares_of_the_lowest_empty_state_percent": {"the rest": 100}}, "ground_state": {"method": "r²SCAN+rVV10", "program": "our DFT code", "energy_above_hull_meV_per_atom": 0, "magnetic_order": "none"}, "notes_on_the_results": {"notes": ["The rest of the states lies in shells that aren't named, such as most elements' outer s, or in no orbital, as between the atoms. At the conduction-band bottom it is so large that the named shells are a poor description. Most metals' empty p shells aren't projected on, so their neighbours' counts and shares take in part of that weight."]}, "run_times": {"this_property": ["Our DFT code, r²SCAN+rVV10 single point with density of states (18 atoms, 4×4×4 k-mesh, 9×9×9 k-mesh for the density of states): 58 s on 16 vCPUs (Intel Xeon)."]}}